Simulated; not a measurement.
{"formula": "Rb2LiGdI6", "space_group": "Fm-3m", "property": "magnetic ground state among collinear orders", "method": {"name": "r²SCAN+rVV10", "program": "dft", "known_error": "On compounds whose moments are Gd's in our tests, it told rightly whether a magnet has a net moment or is an antiferromagnet in 74 of 88, and gave a net moment to 14 of the 68 antiferromagnets. Its competing phases and elements may have used any of our builds. Put on one zero, their energies agreed within 0.13 meV per atom in nine of ten, but about one magnetic run in fifty ended in another state."}, "notes": ["The moments are spins alone, and a site's is that within a sphere whose radius is about 0.4 of its atom's shortest bond.", "The values with spin–orbit coupling rest on a further run, with no atom moved and the spins started along c. All the others leave it out.", "The gap of a halide in r²SCAN+rVV10 is typically 25 to 35% too narrow, by our tests.", "With spin–orbit coupling a gap in r²SCAN+rVV10 is usually too narrow, so it needn't be nearer the real one than the gap without."], "caution": "Some of these results are doubtful; see the notes after them.", "structure": {"cell": {"a": 11.841}, "sites": [["Rb", "8c", 0.25, 0.25, 0.25], ["Li", "4a", 0, 0, 0], ["Gd", "4b", 0.5, 0.5, 0.5], ["I", "24e", 0.2457, 0, 0]], "relaxed_in": "r²SCAN+rVV10", "starting_structure": "a guess, made by putting other elements into a known structure and scaling its cell"}, "values": {"magnetic_order": "ferromagnetic", "kind_of_order_is_decided_in_this_method": false, "net_moment_μB_per_formula_unit": 7.0, "magnetisation_T": 0.2, "site_moments_μB": {"Gd": 7.0}, "with_spin_orbit": {"sizes_of_spin_moments_μB": {"Gd": 6.97}, "net_spin_moment_μB_per_formula_unit": 6.98}, "without_it_on_the_same_k_points": {"sizes_of_spin_moments_μB": {"Gd": 7.0}, "net_spin_moment_μB_per_formula_unit": 7.0}, "list_of_orders": [{"order": "spins opposed in 2/3 of the Gd–Gd pairs at 8.37 Å", "energy_meV_per_magnetic_atom": -0.3}, {"order": "spins opposed in half of the Gd–Gd pairs at 8.37 Å", "energy_meV_per_magnetic_atom": -0.2}, {"order": "parallel spins", "energy_meV_per_magnetic_atom": 0}]}, "ground_state": {"method": "r²SCAN+rVV10", "program": "dft", "energy_above_hull_meV_per_atom": 41}, "notes_on_the_results": {"notes": ["By their coarse meshes of k-points, the list's energies can be several meV off.", "The magnetic order is undecided, since the lowest states are too close to rank with confidence. One of them has opposed spins and no net moment, and the values are for another. The spins lie 8.4 Å or more apart and hardly couple, so they would be paramagnetic at all but the lowest temperatures.", "No state is clearly lower than this one, of those found from three collinear starts. The list's distances and energies, per Gd, are from rougher runs with fewer k-points, on the structure relaxed from parallel spins. With the full k-points, and relaxed only where that promised a gain, the best other state lies 0.2 meV per Gd lower. That is so slight that parallel spins are shown by convention."]}}